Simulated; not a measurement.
{"property": "energy of slip along a plane", "host": "NiAl", "host_structure": "B2", "slip": "slip by 1/2[1 1 -1] on (1 1 2)", "series": ["The slip by 1/2[1 1 -1] on (1 1 2) in B2 crystals", "Slip in B2 NiAl"], "definition": "It's the generalised stacking-fault energy: the excess over the perfect crystal, for each unit of area, as the crystal above a plane slips on that below. Its highest value is the unstable fault energy, and isn't a dislocation's Peierls barrier. On the straight path the atoms and the cell relax only along the normal. No atom relaxes along the vector, and the plane keeps its smallest cell, so a lower route may exist.", "method": "r²SCAN, with plane waves and PAW, in a leaning periodic cell of 38 atoms with no vacuum, and one slip plane in its 22 Å. The learned potential PET-MAD mapped 99 shifts, up to 0.9 Å to either side of the straight path. It found no route over 4% lower, and r²SCAN's top fell by under 2% when it was shaken and freed sideways. The plane waves faded out smoothly about a cutoff of 480 eV, with Gaussian smearing of 0.2 eV, and energies are taken to zero width. It was relaxed on 8×7×2 (generalised) k-points, and its energy is on 14×11×2 (generalised). The DFT code's search for lower electronic states ran on each final structure, on the coarser mesh, and included magnetic ones. PBEsol, RPBE and LDA repeated the highest points and the end as single points on r²SCAN's structures, at 360, 360 and 360 eV. The structures were scaled by 0.999 for PBEsol, 1.018 for RPBE and 0.989 for LDA, which brings the pure host to that functional's own volume. There is no spin–orbit coupling, and no vibration or temperature. Neighbours are listed out to 3.03 Å, or to 1.22 times the nearest one's distance if that is more.", "known_errors": "The energy of slip hasn't been checked against measurements. Cells half as long again moved six curves' tops by 0.3% on average. A search on a wider grid, with about four times the points, found no lower unbroken path for any of 20 curves drawn at random.", "geometry_r2SCAN": {"vector_in_the_printed_cells_ang": [0.0, -2.48, 0.0], "its_length_ang": 2.48, "gap_between_the_atomic_planes_ang": 1.169}, "straight_path": {"highest_energy_mJ_per_m2": {"r2SCAN": 985, "PBEsol": 921, "RPBE": 807, "LDA": 959}, "agreement": "The methods agree on the sign. They span 178, or 19% of their mean size.", "its_share_of_the_vector": 0.53, "steepest_slope_r2SCAN_GPa": 11.85, "curve_r2SCAN": {"share_of_the_vector": [0.1, 0.2, 0.3, 0.4, 0.5, 0.53, 0.6, 0.7, 0.8, 0.9, 1.0], "energy_mJ_per_m2": [108, 368, 652, 871, 979, 985, 966, 914, 894, 923, 972], "restoring_stress_GPa": [8.25, 11.84, 10.49, 6.54, 1.69, 0.1, -2.0, -1.76, 0.25, 1.84, 1.79], "expansion_along_the_normal_ang": [-0.02, 0.02, 0.08, 0.16, 0.22, 0.23, 0.25, 0.25, 0.23, 0.18, 0.13], "shortest_distance_across_the_plane_ang": ["Al–Ni 2.42", "Al–Ni 2.42", "Ni–Al 2.43", "Ni–Al 2.46", "Ni–Al 2.50", "Ni–Al 2.52", "Ni–Al 2.55", "Ni–Ni 2.57", "Ni–Ni 2.56", "Ni–Ni 2.56", "Ni–Ni 2.54"]}, "at_the_highest_point_r2SCAN": {"on_the_coarser_mesh_mJ_per_m2": 976, "nearest_inequivalent_atoms": [{"element": "Al", "height_ang": -3.03, "neighbours_ang": "1 Ni at 2.475, 4 Ni at 2.481, 3 Ni at 2.485, 2 Al at 2.846, 4 Al at 2.859", "bader_charge_e": 1.93}, {"element": "Ni", "height_ang": -3.0, "neighbours_ang": "1 Al at 2.440, 2 Al at 2.445, 2 Al at 2.480, 2 Al at 2.492, 1 Al at 2.506, 1 Ni at 2.833, 2 Ni at 2.852, 2 Ni at 2.882, 1 Ni at 2.896", "bader_charge_e": -1.96}, {"element": "Al", "height_ang": -1.91, "neighbours_ang": "3 Ni at 2.446, 2 Ni at 2.481, 2 Ni at 2.499, 1 Al at 2.643, 1 Al at 2.821, 2 Al at 2.846, 2 Al at 2.878", "bader_charge_e": 1.84}, {"element": "Ni", "height_ang": -1.86, "neighbours_ang": "3 Al at 2.474, 4 Al at 2.482, 1 Ni at 2.592, 2 Ni at 2.852, 2 Ni at 2.861, 1 Ni at 2.875", "bader_charge_e": -1.7}, {"element": "Al", "height_ang": -0.71, "neighbours_ang": "1 Ni at 2.440, 2 Ni at 2.474, 2 Ni at 2.480, 2 Ni at 2.517, 1 Al at 2.643, 1 Al at 2.856, 2 Al at 2.878", "bader_charge_e": 1.77}, {"element": "Ni", "height_ang": -0.7, "neighbours_ang": "1 Al at 2.475, 2 Al at 2.480, 2 Al at 2.499, 2 Al at 2.517, 1 Ni at 2.592, 1 Ni at 2.833, 2 Ni at 2.861", "bader_charge_e": -1.84}], "cell_ang": [[4.05, 0.0, 0.0], [0.0, 4.96, 0.0], [-2.025, 1.992, 22.444]], "atoms_ang": ["Ni 2.025 3.307 0.466", "Al 2.025 0.827 0.463", "Ni 0.000 1.653 1.636", "Al 0.000 4.134 1.633", "Ni 2.025 4.960 2.800", "Al 2.025 2.480 2.803", "Ni 0.000 3.307 3.978", "Al 0.000 0.827 3.970", "Ni 2.025 1.653 5.134", "Al 2.025 4.134 5.146", "Ni 0.000 4.960 6.299", "Al 0.000 2.480 6.319", "Ni 2.025 3.307 7.512", "Al 2.025 0.827 7.479", "Ni 0.000 1.653 8.651", "Al 0.000 4.134 8.605", "Ni 2.025 4.960 9.812", "Al 2.025 2.480 9.808", "Ni 0.000 1.992 11.221", "Al 0.000 4.473 11.226", "Ni 2.025 5.299 12.382", "Al 2.025 2.819 12.429", "Ni 0.000 3.646 13.521", "Al 0.000 6.126 13.554", "Ni 2.025 1.992 14.734", "Al 2.025 4.473 14.715", "Ni 0.000 5.299 15.899", "Al 0.000 2.819 15.887", "Ni 2.025 3.646 17.055", "Al 2.025 6.126 17.064", "Ni 0.000 1.992 18.233", "Al 0.000 4.473 18.230", "Ni 2.025 5.299 19.397", "Al 2.025 2.819 19.400", "Ni 0.000 3.646 20.568", "Al 0.000 6.126 20.570", "Ni 2.025 1.992 21.738", "Al 2.025 4.473 21.738"]}}, "straight_path's_end": "It still bears a restoring stress of +1.8 GPa in r²SCAN, so it isn't at a minimum, and its energy would fall if it relaxed along the vector.", "energy_at_the_straight_path's_end_mJ_per_m2": {"r2SCAN": 972, "PBEsol": 956, "RPBE": 850, "LDA": 1018}, "perfect_crystal_r2SCAN": {"space_group": "Pm-3m (221)", "unstrained_cell_to_which_the_indices_refer": {"a_ang": 2.864, "b_ang": 2.864, "c_ang": 2.864, "alpha": 90.0, "beta": 90.0, "gamma": 90.0}, "bulk_modulus_at_fixed_shape_and_sites_GPa": 176, "atoms": [{"element": "Ni", "neighbours_ang": "8 Al at 2.480, 6 Ni at 2.864", "bader_charge_e": -1.94}, {"element": "Al", "neighbours_ang": "8 Ni at 2.480, 6 Al at 2.864", "bader_charge_e": 1.94}]}, "run_times": ["r²SCAN relaxation of the perfect crystal, in the DFT code (2 atoms): 16 s on 8 vCPUs (AMD EPYC).", "a search of paths of slip on the learned potential PET-MAD (22 atoms): 43 s on 16 vCPUs (AMD EPYC).", "r²SCAN single points of the perfect crystal, in the DFT code (38 atoms): 350 s on 8 vCPUs (AMD EPYC).", "r²SCAN relaxations and single points along a slip, in the DFT code, 12 runs (38 atoms): 218 to 324 s each on 16 vCPUs (AMD EPYC).", "PBEsol search for the perfect crystal's volume, in the DFT code (2 atoms): 5 s on 8 vCPUs (AMD EPYC).", "PBEsol single points on r²SCAN's structures, in the DFT code (38 atoms): 201 s on 16 vCPUs (AMD EPYC).", "RPBE search for the perfect crystal's volume, in the DFT code (2 atoms): 7 s on 8 vCPUs (AMD EPYC).", "RPBE single points on r²SCAN's structures, in the DFT code (38 atoms): 232 s on 16 vCPUs (AMD EPYC).", "LDA search for the perfect crystal's volume, in the DFT code (2 atoms): 6 s on 8 vCPUs (AMD EPYC).", "LDA single points on r²SCAN's structures, in the DFT code (38 atoms): 174 s on 16 vCPUs (AMD EPYC)."]}